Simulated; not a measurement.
{"formula": "YMg5Ag2", "space_group": "Immm", "property": "plasma frequency and Fermi velocity", "method": {"name": "r²SCAN", "program": "The DFT code and BoltzTraP2 26.3.1", "known_error": "In our tests on 28 metals, its plasma frequencies missed the measured ones by 13% in the median and were mostly too high, most of all in the magnets Fe and FeSn, at 1.7 and 2.6 times the measured."}, "notes": ["BoltzTraP2 interpolated the bands from 524 irreducible k-points. The sums over the Fermi surface are at 300 K, without spin–orbit coupling. The plasma frequency is Drude's, unscreened. All electrons are taken to have one mean free path λ, which isn't calculated. Correlations that make electrons heavier are left out."], "caution": "The crystal's structure or ground state is in some doubt; see the notes after the results.", "structure": {"cell": {"a": 3.626, "b": 8.765, "c": 11.082}, "sites": [["Y", "2a", 0, 0, 0], ["Mg", "2d", 0.5, 0, 0.5], ["Mg", "8l", 0, 0.2046, 0.356], ["Ag", "4j", 0.5, 0, 0.2349]], "relaxed_in": "r²SCAN", "starting_structure": "a guess, made by putting other elements into a known structure and scaling its cell"}, "values": {"plasma_frequency_eV": 5.14, "rms_fermi_velocity_1e5_m_per_s": 6.9, "resistivity_times_mean_free_path_1e-16_ohm_m2": 13.5, "lowest_plasma_frequency_eV": 5.01, "highest_plasma_frequency_eV": 5.37, "resistivity_times_mean_free_path_along_best_axis_1e-16_ohm_m2": 12.4, "resistivity_times_mean_free_path_along_worst_axis_1e-16_ohm_m2": 14.3}, "ground_state": {"method": "r²SCAN", "program": "dft", "energy_above_hull_meV_per_atom": 25, "magnetic_order": "none"}, "notes_on_the_results": {"notes": ["The plasma frequency is 5.37 eV along a, 5.05 along b and 5.01 along c, with a root mean square of 5.14. On their own k-mesh, these sums have 0.47 states per eV and atom at the Fermi level.", "The resistivity times λ is 12.4 × 10⁻¹⁶ Ω m² along a, 14.1 along b and 14.3 along c, with a harmonic mean of 13.5.", "The remaining notes are on the crystal's structure and ground state.", "The crystal's relaxation moved far from the starting structure."]}, "run_times": {"this_property": ["r²SCAN single point with band energies (8 atoms, 288 k-points, bands at 78 k-points): 24 s on 4 vCPUs (Intel Xeon).", "r²SCAN single point with band energies, 4 runs (8 atoms, 288 k-points): from 6 s (bands at 202 k-points) to 8 s (bands at 320 k-points) on 16 vCPUs (AMD EPYC), summing to 28 s.", "BoltzTraP2, band interpolation and Boltzmann transport, 3 runs (8 atoms, 6 bands): from 10 s (524 irreducible k-points) to 11 s (202 irreducible k-points) on 4 vCPUs (Intel Xeon), summing to 32 s.", "Together these used 11 vCPU-minutes."]}}